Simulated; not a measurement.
{"property": "nucleation of a metal on a surface: a small cluster, flat against heaped", "metal": "Ir", "atoms": 6, "substrate": "Ru(0001)", "series": ["Ir clusters on Ru(0001), by the number of atoms", "Clusters of 6 atoms on Ru(0001), by the metal", "Clusters of 6 Ir atoms, by the substrate"], "slab": "The slab was cut from the bulk crystal, and its lowest 32 atoms are held. Its cell has 64 atoms.", "method": "Plane-wave PAW DFT, with a dipole correction, a 3×3 k-mesh and 0.15 eV of Gaussian smearing, from which the energies are extrapolated to none. r²SCAN+rVV10 (cutoff 570 eV) chose the structures. RPBE (420 eV) and PBEsol (420 eV) relaxed those again wherever they give a value, with no wider search. Each of these has its own lattice constant, with r²SCAN+rVV10's c/a. In the DFT code each final energy had a search for lower electronic states with collinear spins, which doesn't try every magnetic order. There is no spin–orbit, zero-point or thermal term, and no vibrations were calculated. The free atom is in each method's lowest state, which needn't be the real atom's.", "search": "The learned potentials PET-MAD-S v1.6.0 and PET-OMat-S v1.0.0 (with D3) relaxed 200 random, grown and altered starts, and any that split or came within 4.3 Å of its periodic image was dropped. r²SCAN+rVV10 at 450 eV on a 2×2 k-mesh shifted off Γ began to relax 18 of their low structures, and went on with 5, of which 2 had the full settings. A potential also chose some of the relaxations' steps, but every structure here ends on DFT's own forces (at most 0.06 eV/Å, or 0.08 in the other relaxed methods).", "definitions": "A cluster is heaped if an atom sits on top of others, or stands over 1.2 Å above one and clearly further from the slab, so an upright one counts. Any other is called flat, and can be tilted, puckered or even three-dimensional. Either may be a saddle. One under which a bond of the slab has parted counts apart, as reacted. Reactions, alloying and defects weren't searched for. But for their difference, the energies are of the lower of flat and heaped, and a positive binding is a gain.", "known_errors": "This method missed our own marks against measurements. In r²SCAN+rVV10, dimers' binding on metals had a median error of 47% (0.09 eV; always guessing the measured median gives 34%), too strong in 6 of 14, with the right sign in 10 of 11 changes over 0.1 eV. Lone atoms' binding, nearly all on metals, had a median error of 26% (0.53 eV; always guessing the measured median gives 15%), too strong in 21 of 26, with the right sign in 48 of 62 changes over 0.1 eV. Whether the flat cluster of six is the lower gave the observed wetting in 50 of 59 pairs, and wrongly said 'wets' in 9 and 'does not wet' in 0, while guessing that metals alone are wetted gets 50. No nitride, silica or passivated face was among these. A search of twice the effort from another seed, on 25 random pairs of this sort, ended over 0.1 eV lower for 8 of 129 structures and as much higher for 1 (by at most 1.2 eV, or 11% of that one's binding against free atoms). It found 6 forms that the first hadn't, and missed 3. With a denser mesh (and a metal one layer thicker) or a wider sheet, the binding per atom of 12 clusters of four against free atoms moved by at most 0.09 eV (2%). Heaped less flat moved by at most 0.11 eV (10% of its mean size), but for one case whose new search missed the lowest heap, by 2.0 eV.", "doubts": ["Some of these results are doubtful; see the notes after them."], "energies_eV": {"heaped less flat, for the whole cluster (positive if flat is lower)": {"r²SCAN+rVV10": 1.81, "RPBE": 1.5, "PBEsol": 1.76}, "binding per atom, against lone adatoms": {"r²SCAN+rVV10": 0.7, "RPBE": 0.54, "PBEsol": 0.76}, "binding of the last atom, against a lone adatom": {"r²SCAN+rVV10": 1.38, "RPBE": 1.11, "PBEsol": 1.37}, "energy per atom over the bulk metal": {"r²SCAN+rVV10": 0.74, "RPBE": 0.56, "PBEsol": 0.75}, "binding per atom, against free atoms": {"r²SCAN+rVV10": 6.83, "RPBE": 5.97, "PBEsol": 7.63}, "binding against two clusters, of 4 and 2 atoms": {"r²SCAN+rVV10": 1.98, "RPBE": 1.56, "PBEsol": 2.05}, "binding against two clusters, of 3 and 3 atoms": {"r²SCAN+rVV10": 1.99, "RPBE": 1.5, "PBEsol": 2.13}}, "agreement_on_the_sign": {"heaped less flat, for the whole cluster (positive if flat is lower)": "all 3 methods agree", "binding per atom, against lone adatoms": "all 3 methods agree"}, "structures_in_r²SCAN+rVV10": {"surface_cell_ang": [[10.79, 0.0], [5.39, 9.34]], "flat": {"shape": "planar", "raised_atoms": 0, "distances_between_neighbours_ang": [2.59, 2.59, 2.59, 2.59, 2.59, 2.59, 2.63, 2.63, 2.63], "each_atom's_nearest_in_the_slab_ang": ["Ru 2.56, Ru 2.57, Ru 2.57", "Ru 2.50, Ru 2.50, Ru 2.59", "Ru 2.56, Ru 2.57, Ru 2.57", "Ru 2.50, Ru 2.50, Ru 2.59", "Ru 2.56, Ru 2.57, Ru 2.57", "Ru 2.50, Ru 2.50, Ru 2.59"], "heights_over_the_clean_slab's_highest_atom_but_H_ang": [2.07, 1.99, 2.07, 1.99, 2.07, 1.99], "largest_move_of_a_slab_atom_but_H_ang": 0.11, "bader_charge_e": -1.26, "atoms'_Hirshfeld_moments_muB": [0.4, 0.4, 0.4, 0.4, 0.4, 0.4], "moment_of_the_cell_muB": 3.9, "work_function_eV": 4.83, "binding_within_the_cluster_lifted_off_and_frozen_eV": 20.45, "binding_of_that_frozen_cluster_to_the_slab_eV": 20.55, "distance_to_its_periodic_image_ang": 5.6, "atoms_from_its_middle_ang": ["Ir -1.31 0.76 0.04", "Ir 0.00 2.99 -0.04", "Ir 0.00 -1.52 0.04", "Ir -2.59 -1.50 -0.04", "Ir 1.31 0.76 0.04", "Ir 2.59 -1.50 -0.04"], "nearest_slab_atoms_ang": ["Ru 2.76 0.07 -1.98", "Ru 1.44 2.36 -1.98", "Ru -1.32 -2.43 -1.98", "Ru -2.76 0.07 -1.98", "Ru 1.32 -2.43 -1.98", "Ru -1.44 2.35 -1.98", "Ru 0.00 0.00 -2.02", "Ru 4.11 -2.37 -1.95", "Ru 0.00 4.74 -1.95", "Ru -4.11 -2.37 -1.95"]}, "heaped": {"shape": "three-dimensional", "raised_atoms": 1, "distances_between_neighbours_ang": [2.42, 2.49, 2.49, 2.54, 2.54, 2.54, 2.54, 2.63, 3.05, 3.05], "each_atom's_nearest_in_the_slab_ang": ["Ru 2.50, Ru 2.51, Ru 2.53", "Ru 2.47, Ru 2.47", "Ru 2.53, Ru 2.57, Ru 2.68", "Ru 2.50, Ru 2.51, Ru 2.53", "Ru 2.53, Ru 2.57, Ru 2.67", "Ru 3.67"], "heights_over_the_clean_slab's_highest_atom_but_H_ang": [1.96, 2.04, 2.07, 1.96, 2.07, 3.64], "largest_move_of_a_slab_atom_but_H_ang": 0.13, "bader_charge_e": -0.99, "atoms'_Hirshfeld_moments_muB": [0.1, 0.1, 0.0, 0.1, 0.0, 0.2], "moment_of_the_cell_muB": 0.6, "work_function_eV": 4.87, "binding_within_the_cluster_lifted_off_and_frozen_eV": 21.03, "binding_of_that_frozen_cluster_to_the_slab_eV": 18.16, "distance_to_its_periodic_image_ang": 6.0, "atoms_from_its_middle_ang": ["Ir 1.95 0.39 -0.33", "Ir -1.39 0.80 -0.25", "Ir 0.51 2.49 -0.22", "Ir 0.64 -1.88 -0.33", "Ir -1.90 -1.69 -0.22", "Ir 0.19 -0.10 1.35"], "nearest_slab_atoms_ang": ["Ru -2.16 -0.30 -2.32", "Ru -0.82 2.02 -2.32", "Ru 3.39 -0.39 -2.22", "Ru 2.03 -2.74 -2.22", "Ru 0.56 -0.32 -2.29", "Ru -0.75 -2.74 -2.27", "Ru 2.00 2.02 -2.27", "Ru -3.43 -2.68 -2.18", "Ru 0.61 4.31 -2.18", "Ru -3.41 1.97 -2.27"]}}, "lone_adatom": {"binding_against_the_free_atom_eV": {"r²SCAN+rVV10": 6.13, "RPBE": 5.43, "PBEsol": 6.87}, "in_r²SCAN+rVV10": {"each_atom's_nearest_in_the_slab_ang": ["Ru 2.41, Ru 2.41, Ru 2.41"], "heights_over_the_clean_slab's_highest_atom_but_H_ang": [1.76], "largest_move_of_a_slab_atom_but_H_ang": 0.17, "bader_charge_e": -0.35, "atoms'_Hirshfeld_moments_muB": [0.0], "moment_of_the_cell_muB": 0.0, "work_function_eV": 4.85}}, "free_atom's_unpaired_electrons": {"r²SCAN+rVV10": 3.0, "RPBE": 3.0, "PBEsol": 3.0}, "bulk_metal_cohesive_energy_eV": {"r²SCAN+rVV10": 7.58, "RPBE": 6.53, "PBEsol": 8.38}, "clean_slab_in_r²SCAN+rVV10": {"work_function_eV": 5.15}, "other_runs": "Those of the lone adatom, the clean slab and the other references are in this pair's record of two atoms, and each smaller cluster's in its own.", "notes_on_the_results": {"doubts": ["With 4, 5 and 6 Ir a learned potential gave a lower structure that came too near its periodic image, such as an endless chain, so a larger cell may hold a lower and longer shape."]}, "run_times": ["search for a cluster's structures on the learned potential PET-MAD-S v1.6.0 (70 atoms): 390 s on 8 vCPUs (Intel Xeon).", "search for a cluster's structures on the learned potential PET-OMat-S v1.0.0 (70 atoms): 282 s on 8 vCPUs (AMD EPYC).", "r²SCAN+rVV10 points of a first look at a cluster (first steps chosen on PET-MAD-S v1.6.0, corrected to them), in the DFT code, 12 runs (70 atoms): 309 to 1,093 s each on 8 vCPUs (AMD EPYC, Intel Xeon).", "r²SCAN+rVV10 points of a first look at a cluster (first steps chosen on PET-OMat-S v1.0.0, corrected to them), in the DFT code, 6 runs (70 atoms): 289 to 732 s each on 8 vCPUs (AMD EPYC).", "r²SCAN+rVV10 points that relax a cluster (first steps chosen on PET-MAD-S v1.6.0, corrected to them), in the DFT code, 3 runs (70 atoms): 726 to 1,134 s each on 8 vCPUs (AMD EPYC).", "r²SCAN+rVV10 points that relax a cluster (first steps chosen on PET-OMat-S v1.0.0, corrected to them), in the DFT code (70 atoms): 2,347 s on 8 vCPUs (AMD EPYC).", "r²SCAN+rVV10 points that relax a cluster, with the search for lower states (first steps chosen on PET-MAD-S v1.6.0, corrected to them), in the DFT code, 2 runs (70 atoms): 1,707 to 2,926 s each on 16 vCPUs (AMD EPYC, Intel Xeon).", "RPBE points that relax a cluster, with the search for lower states (first steps chosen on PET-MAD-S v1.6.0, corrected to them), in the DFT code, 2 runs (70 atoms): 726 to 744 s each on 16 vCPUs (AMD EPYC).", "PBEsol points that relax a cluster, with the search for lower states (first steps chosen on PET-MAD-S v1.6.0, corrected to them), in the DFT code, 2 runs (70 atoms): 442 to 531 s each on 16 vCPUs (AMD EPYC).", "r²SCAN+rVV10 single points of a cluster lifted off its slab, with the search for lower states, in the DFT code, 2 runs (6 atoms): 758 to 783 s each on 8 vCPUs (AMD EPYC)."]}